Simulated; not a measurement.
{"material": "amorphous Al₅₂Si₂₇Mg₁₃Ti₈ oxide", "family": "silicate, aluminate and oxynitride glasses", "design": {"Al": 52, "Mg": 13, "Sr": 0, "La": 0, "Y": 0, "Sc": 0, "Ta": 0, "Ti": 8, "nitrogen": 0}, "nominal_atomic_percent": {"Al": 19.92, "Si": 10.35, "Mg": 4.98, "Ti": 3.06, "O": 61.69}, "method": "One small cell of this glass, which a learned potential quenched from the melt. r²SCAN in the DFT code relaxed the atoms without spin, in a cell whose volume the potential had set, and HSE06 was run on the result. A gap lies between a cell's highest filled and lowest empty levels at Γ, so tail and defect states count. The formation energy is from the elements' crystals and O₂ and N₂ molecules, with no correction. The quench is many orders of magnitude faster than any real melt's, and the glass has no hydrogen or pores, so a deposited film may be denser or lighter. This composition may crystallise or unmix when it is really melted.", "check_against_measurements": "None of these values has been checked against measurements.", "atoms_in_the_cell": {"Al": 16, "Mg": 4, "O": 50, "Si": 8, "Ti": 3}, "shows_crystalline_order": false, "formation_energy_ev_per_atom": -3.041, "r2scan_gap_ev": 3.729, "hse06_gap_ev": 5.098, "relaxation": {"converged": true, "steps": 5, "energy_change_ev": -0.066, "largest_force_left_ev_per_angstrom": 0.053}, "structure_from_the_learned_potential": {"cubic_cell_side_angstrom": 10.076, "positions_angstrom": {"Al": [[1.282, 7.866, 4.373], [2.305, 6.404, 7.033], [9.511, 3.75, 3.715], [5.09, 2.24, 8.535], [6.561, 7.665, 6.4], [8.408, 8.231, 3.904], [2.21, 3.213, 5.241], [4.255, 6.633, 9.783], [1.865, 2.986, 8.517], [9.667, 7.986, 6.843], [1.419, 4.996, 2.554], [6.586, 0.818, 0.905], [9.737, 0.926, 0.555], [6.22, 4.152, 1.48], [7.29, 5.47, 4.41], [8.52, 5.826, 1.54]], "Mg": [[9.038, 8.329, 0.526], [7.809, 3.641, 6.502], [0.496, 1.201, 6.285], [4.067, 8.558, 5.563]], "O": [[7.52, 4.897, 0.391], [6.424, 1.877, 5.047], [7.075, 5.138, 2.714], [5.519, 9.072, 6.846], [9.754, 7.79, 5.055], [9.517, 6.423, 10.028], [6.853, 2.567, 0.793], [9.255, 2.292, 9.646], [2.769, 5.004, 6.003], [8.601, 7.483, 2.288], [8.753, 4.63, 8.087], [3.018, 0.669, 2.458], [0.456, 9.424, 9.968], [4.314, 5.817, 3.534], [8.55, 2.324, 3.501], [1.224, 3.961, 3.973], [6.22, 4.597, 5.524], [0.52, 6.585, 7.55], [2.315, 7.72, 5.783], [0.536, 9.494, 7.327], [5.504, 0.754, 9.474], [3.256, 6.441, 8.428], [1.629, 2.725, 6.809], [8.737, 4.674, 4.969], [0.564, 1.364, 1.972], [1.482, 1.351, 8.984], [2.413, 4.442, 1.294], [5.627, 0.142, 2.203], [8.161, 0.045, 0.738], [8.022, 7.828, 7.306], [1.105, 9.264, 3.408], [4.982, 6.792, 6.055], [7.171, 7.227, 4.728], [3.995, 3.05, 4.956], [4.702, 3.248, 1.862], [4.904, 5.068, 0.286], [8.744, 1.796, 6.047], [3.614, 3.049, 9.329], [4.54, 1.568, 7.026], [8.023, 9.883, 4.291], [9.768, 4.831, 2.283], [1.915, 6.651, 3.159], [5.421, 7.914, 9.412], [4.386, 0.381, 4.672], [2.953, 9.32, 8.566], [3.98, 8.424, 3.473], [3.594, 7.197, 1.209], [6.584, 3.068, 8.128], [1.111, 4.478, 8.972], [1.546, 1.486, 4.566]], "Si": [[9.993, 5.512, 8.724], [7.954, 1.37, 4.668], [1.488, 0.72, 3.106], [4.313, 10.032, 3.058], [3.791, 3.899, 0.727], [4.872, 1.76, 5.459], [1.419, 9.853, 8.714], [3.529, 6.997, 2.753]], "Ti": [[4.823, 9.308, 8.539], [4.504, 5.192, 5.274], [7.904, 3.41, 9.414]]}}, "structure_relaxed_by_dft": {"cubic_cell_side_angstrom": 10.076, "positions_angstrom": {"Al": [[1.272, 7.869, 4.358], [2.302, 6.396, 7.02], [9.497, 3.742, 3.722], [5.109, 2.227, 8.538], [6.557, 7.668, 6.402], [8.389, 8.233, 3.904], [2.218, 3.22, 5.251], [4.253, 6.624, 9.771], [1.882, 2.992, 8.527], [9.664, 7.982, 6.836], [1.415, 4.982, 2.561], [6.594, 0.81, 0.906], [9.736, 0.934, 0.558], [6.24, 4.128, 1.485], [7.289, 5.467, 4.41], [8.512, 5.808, 1.544]], "Mg": [[9.062, 8.322, 0.544], [7.827, 3.64, 6.506], [0.5, 1.211, 6.299], [4.052, 8.564, 5.562]], "O": [[7.519, 4.895, 0.386], [6.424, 1.88, 5.057], [7.096, 5.119, 2.719], [5.508, 9.064, 6.843], [9.744, 7.784, 5.048], [9.526, 6.422, 10.032], [6.867, 2.556, 0.775], [9.233, 2.276, 9.622], [2.785, 5.002, 5.99], [8.598, 7.473, 2.293], [8.755, 4.64, 8.099], [3.014, 0.68, 2.459], [0.464, 9.428, 9.981], [4.321, 5.832, 3.503], [8.514, 2.328, 3.49], [1.213, 3.969, 3.991], [6.208, 4.605, 5.52], [0.524, 6.589, 7.552], [2.3, 7.722, 5.776], [0.533, 9.497, 7.338], [5.516, 0.728, 9.467], [3.262, 6.439, 8.41], [1.629, 2.738, 6.818], [8.731, 4.676, 4.982], [0.561, 1.381, 1.975], [1.486, 1.359, 8.997], [2.424, 4.435, 1.303], [5.625, 0.135, 2.208], [8.172, 0.034, 0.771], [8.02, 7.826, 7.3], [1.092, 9.281, 3.416], [4.967, 6.783, 6.056], [7.153, 7.227, 4.728], [3.995, 3.041, 4.951], [4.722, 3.232, 1.887], [4.9, 5.07, 0.308], [8.763, 1.818, 6.026], [3.632, 3.047, 9.347], [4.536, 1.567, 7.032], [8.025, 9.887, 4.297], [9.767, 4.813, 2.281], [1.914, 6.655, 3.144], [5.414, 7.922, 9.382], [4.384, 0.378, 4.676], [2.945, 9.305, 8.554], [3.964, 8.428, 3.471], [3.587, 7.227, 1.187], [6.598, 3.05, 8.121], [1.125, 4.488, 8.968], [1.54, 1.5, 4.567]], "Si": [[9.993, 5.519, 8.724], [7.955, 1.377, 4.673], [1.492, 0.737, 3.107], [4.308, 10.039, 3.06], [3.811, 3.892, 0.754], [4.874, 1.76, 5.461], [1.417, 9.855, 8.727], [3.521, 7.015, 2.731]], "Ti": [[4.808, 9.311, 8.529], [4.503, 5.208, 5.242], [7.902, 3.409, 9.406]]}}, "run_times": ["a learned potential's quench at 7 K/ps in LAMMPS, 4 melts to a run, 4 runs (399 to 402 atoms): 3,214 to 5,172 s each on 4 vCPUs (AMD EPYC, Intel Xeon).", "a learned potential's quench of 6 small cells in LAMMPS (81 atoms): 313 s on 4 vCPUs (AMD EPYC).", "r²SCAN relaxation, 6 runs (78 to 81 atoms): 20 to 57 s each on 16 vCPUs (AMD EPYC, Intel Xeon).", "r²SCAN single point, 6 runs (78 to 81 atoms): 7 to 11 s each on 16 vCPUs (AMD EPYC).", "HSE06 single point, 6 runs (78 to 81 atoms): 13 to 31 s each on 16 vCPUs (AMD EPYC, Intel Xeon)."]}